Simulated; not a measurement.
{"formula": "La2GaSi2", "space_group": "C2/m", "property": "orbital make-up of the electronic states", "method": {"name": "r²SCAN, with Löwdin's projections of the states", "program": "our DFT code", "known_error": "In our tests on 61 crystals, our DFT code and VASP agreed within 0.05 eV on a centre and 1 point on a share nine times in ten, but another choice of orbitals often changes a share by 10 to 60% of itself, and typically moves a centre by 0.1 eV, or by 0.3 for an early metal's d and 0.7 for a metal's p."}, "notes": ["Our DFT code projects the states on free atoms' orbitals, made orthogonal by Löwdin's method, and our own script averages over energy, so counts and shares are approximate.", "A shell's centre is the mean energy of the middle 80% of its filled states, over all its element's atoms, and its marks are the means around their 10% and 90% points. Its count includes its share of the bonds, so a formally empty shell has one too.", "Energies are from the Fermi level, and states are counted down to −12 eV, or −17 for La 5d, Ga 4s, Ga 4p and Si 3p. A shell may have gaps between its marks, so its centre is a mean and needn't be a level. Weight in a distant band can pull a mark far out, and the centre too.", "Densities of states are of both spins, and are converged to about 5%, except beside narrow peaks and in dips. Those at the Fermi level are averaged over about 0.1 eV, so beside a steep edge they take in its tail.", "The rest of the states lies in shells that aren't named, such as most elements' outer s, or in no orbital, as between the atoms. Most metals' empty p shells aren't projected on, so their neighbours' counts and shares take in part of that weight.", "The d shell of La is wide enough to take in part of the neighbours' states, so its weight in the filled states and at the Fermi level can be too high.", "The f shell of La is empty in the free atom, so its count is mixed in from other states, and its weight in the filled states and at the Fermi level depends much on the projection."], "structure": {"cell": {"a": 11.328, "b": 4.228, "c": 10.85, "beta": 110.58}, "sites": [["La", "4i", 0.0886, 0, 0.41], ["La", "4i", 0.2996, 0, 0.857], ["Ga", "4i", 0.4409, 0, 0.1924], ["Si", "4i", 0.0452, 0, 0.9184], ["Si", "4i", 0.3439, 0, 0.3582]], "relaxed_in": "r²SCAN", "starting_structure": "a guess, made by putting other elements into a known structure and scaling its cell"}, "values": {"filled_shells": {"La 5d": {"electrons_per_atom": 2.2, "centre_eV": -2.12, "lower_mark_eV": -7.0, "upper_mark_eV": -0.4}, "La 4f": {"electrons_per_atom": 0.1, "centre_eV": -1.58, "lower_mark_eV": -5.1, "upper_mark_eV": -0.2}, "Ga 4s": {"electrons_per_atom": 1.0, "centre_eV": -7.32, "lower_mark_eV": -9.7, "upper_mark_eV": -3.5}, "Ga 4p": {"electrons_per_atom": 2.2, "centre_eV": -3.25, "lower_mark_eV": -8.1, "upper_mark_eV": -0.8}, "Si 3p": {"electrons_per_atom": 2.8, "centre_eV": -2.6, "lower_mark_eV": -6.2, "upper_mark_eV": -1.0}}, "states_at_the_fermi_level_per_eV_per_atom": 0.3, "mean_states_per_eV_per_atom_in_ranges_from_the_fermi_level": {"−1.5 to 0 eV": 0.54, "−0.3 to 0 eV": 0.32, "0 to 0.3 eV": 0.4, "0 to 1.5 eV": 0.62}, "shares_at_the_fermi_level_percent": {"La 5d": 51, "Si 3p": 21, "La 4f": 9, "Ga 4p": 8, "Ga 4s": 3, "the rest": 8}, "states_at_the_fermi_level_per_eV_per_atom_of_its_element": {"La 5d": 0.39, "La 4f": 0.065, "Ga 4s": 0.043, "Ga 4p": 0.12, "Si 3p": 0.16}}, "ground_state": {"method": "r²SCAN", "program": "our DFT code", "energy_above_hull_meV_per_atom": 36, "magnetic_order": "none"}, "notes_on_the_results": {"notes": ["Within 1.5 eV of the Fermi level the density of states, per eV and atom and averaged over about 0.1 eV, is highest (0.98) at the upper end of that range. Within 1.5 eV of the Fermi level it is lowest (0.29) at −0.05 eV."]}, "run_times": {"this_property": ["Our DFT code, r²SCAN single point with density of states (10 atoms, 9×9×9 k-mesh, 17×17×17 k-mesh for the density of states): 2.2 min on 16 vCPUs (Intel Xeon)."]}}